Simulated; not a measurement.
{"title": "Ordered monolayers of R–OH (R = octyl) on bare rutile SnO₂(110)", "method": "Plane-wave PAW DFT in VASP 6.6.1, at 0 K with no vibrations. rev-vdW-DF2 relaxed the structures, and r²SCAN+rVV10, optB88-vdW and BEEF-vdW are single points on those. The three vdW-DFs use VASP's recommended PAW datasets at 500 eV, and r²SCAN+rVV10 harder ones at 600 eV. The single points have real-space projectors, a dipole correction and on a metal a finer mesh of k-points than the relaxations. Smearing is Gaussian, of 0.15 eV on a metal and otherwise 0.03, and energies are extrapolated to none. At each density, rigid molecules with extended chains were packed from random starts, the learned potential PET-MAD-S with D3 relaxed and varied the best of those, and DFT relaxed the lowest few. The free molecule is the lowest of up to four conformers, with its chain extended. A second search on the potential began from the lowest arrangements of the heads and their protons that it had found with ethyl tails.", "known_errors": "This kind of calculation missed our marks against measured monolayers, each of which was compared at its measured density, or else at the one with the lowest energy per molecule. For 33 layers the change of work function was off by 0.5 to 0.6 eV (69 to 87%, by the functional), mostly too negative, which is about as poor as guessing one value. Only 8 of those were measured from a clean face, and there rev-vdW-DF2 was off by 0.4 eV (56%). The tilts of 22 were off by 23° (109%), mostly too large. The thicknesses of 13 were off by 18%, and the densities of 18 by 19%, both mostly too small. The energies are unchecked. A second, harder search of 55 random layers found a packing over 0.1 eV lower for 3 of them, by up to 0.3 eV (16%). It moved their changes of work function, which depend strongly on the packing, by about 0.14 eV (12%) on average, and by up to 1.6 eV. Finer k-points moved 16 layers' energies by at most 0.02 eV (0.3% on average). The layer is a perfect crystal with at most three molecules in its cell, on a flat face. So small a cell can space the heads unevenly, which overstates a layer's crowding. A real layer has disordered chains, domains and pinholes, and may rebuild the face, as thiolates do on Cu, Ag and Au by binding adatoms. The search started from the stated form of the head, with acidic protons free to move, so another form may be lower. No barrier to forming the layer, or to its falling apart, was calculated. The energies leave out the entropy that a gas loses on binding, and any solvent, so they don't by themselves say which density forms. ", "face": {"name": "bare rutile SnO₂(110)", "made": "The slab was cut from the bulk crystal, with 4 trilayers, of which the lowest 2 are held. Its back is bare and relaxed. It keeps the lattice constants of r²SCAN+rVV10, and was relaxed again in each layer's own cell.", "caveat": "Binding on this face changes with the number of layers. On the bare slab, split water is bound about 0.1 eV (6%) more weakly than with five or six."}, "molecule": {"formula": "C₈H₁₈O", "smiles": "OCCCCCCCC", "R": "octyl"}, "equation": "R–OH → RO* + H*", "notation": "* marks what is on the face, and a negative energy is downhill from the clean face and the gas. The H* is on one of the face's anions. A tilt is from the face's normal, and the thickness runs from the clean face's highest atom to each molecule's highest, both other than H, and is averaged over the cell's molecules. The change of work function is that of the vacuum level over the face, against that under the slab. It leaves out band bending.", "layers": [{"molecules_per_nm²": 4.66, "area_per_molecule_Å²": 21.5, "molecules_in_the_cell": 2, "k_points": "3×3", "energy_of_the_equation_per_molecule_eV": {"rev-vdW-DF2": -1.88, "r²SCAN+rVV10": -2.1, "optB88-vdW": -2.21, "BEEF-vdW": -1.29}, "energy_per_area_in_rev-vdW-DF2_eV_per_nm²": -8.8, "change_of_work_function_eV": {"rev-vdW-DF2": -2.01, "r²SCAN+rVV10": -2.06, "optB88-vdW": -2.01, "BEEF-vdW": -1.96}, "tilt_of_each_tail_degrees": [39, 33], "thickness_Å": 8.6, "gauche_bonds_within_the_cell's_tails": 1, "each_molecule's_bonds_to_the_face_Å": ["O–Sn 2.06", "O–Sn 2.22"], "packings_relaxed_with_the_potential": 461, "DFT's_other_packings_above_it_eV_per_molecule": [0.18, 0.19], "notes_on_the_results": {"doubts": ["Protons moved as it relaxed. In each cell the molecules have given 1 to the face, where by the equation they give 2. The values are of the relaxed structure."]}}, {"molecules_per_nm²": 3.11, "area_per_molecule_Å²": 32.2, "molecules_in_the_cell": 2, "k_points": "2×3", "energy_of_the_equation_per_molecule_eV": {"rev-vdW-DF2": -2.26, "r²SCAN+rVV10": -2.49, "optB88-vdW": -2.59, "BEEF-vdW": -1.74}, "energy_per_area_in_rev-vdW-DF2_eV_per_nm²": -7.0, "change_of_work_function_eV": {"rev-vdW-DF2": -1.2, "r²SCAN+rVV10": -1.25, "optB88-vdW": -1.2, "BEEF-vdW": -1.15}, "tilt_of_each_tail_degrees": [63, 56], "thickness_Å": 6.2, "gauche_bonds_within_the_cell's_tails": 0, "each_molecule's_bonds_to_the_face_Å": ["O–Sn 2.07", "O–Sn 2.08"], "packings_relaxed_with_the_potential": 450, "DFT's_other_packings_above_it_eV_per_molecule": [0.02, 0.02]}, {"molecules_per_nm²": 2.33, "area_per_molecule_Å²": 42.9, "molecules_in_the_cell": 1, "k_points": "3×3", "energy_of_the_equation_per_molecule_eV": {"rev-vdW-DF2": -2.39, "r²SCAN+rVV10": -2.64, "optB88-vdW": -2.71, "BEEF-vdW": -1.94}, "energy_per_area_in_rev-vdW-DF2_eV_per_nm²": -5.6, "change_of_work_function_eV": {"rev-vdW-DF2": -1.24, "r²SCAN+rVV10": -1.28, "optB88-vdW": -1.24, "BEEF-vdW": -1.19}, "tilt_of_each_tail_degrees": [66], "thickness_Å": 4.9, "gauche_bonds_within_the_cell's_tails": 0, "each_molecule's_bonds_to_the_face_Å": ["O–Sn 2.05"], "packings_relaxed_with_the_potential": 206, "DFT's_other_packings_above_it_eV_per_molecule": [0.03, 0.05]}], "between_the_densities": {"molecules_per_nm²_with_the_lowest_energy_per_molecule": {"rev-vdW-DF2": 2.33, "r²SCAN+rVV10": 2.33, "optB88-vdW": 2.33, "BEEF-vdW": 2.33}, "one_density_is_within_0.05_eV_of_the_lowest_in_every_method": true, "energy_of_each_added_molecule_eV": {"from 2.33 to 3.11 per nm²": {"rev-vdW-DF2": -1.9, "r²SCAN+rVV10": -2.0, "optB88-vdW": -2.2, "BEEF-vdW": -1.1}, "from 3.11 to 4.66 per nm²": {"rev-vdW-DF2": -1.1, "r²SCAN+rVV10": -1.3, "optB88-vdW": -1.5, "BEEF-vdW": -0.4}}, "note": "An added molecule's energy is a small difference between two layers, which magnifies their errors several times."}, "structure_of_one_layer": {"molecules_per_nm²": 4.66, "cell_Å": [[5.242, 3.666, 0.0], [-3.845, 5.499, 0.0], [0.0, 0.0, 42.0]], "atoms_Å": ["O 0.70 4.58 1.00 held", "Sn 2.62 1.83 2.57 held", "Sn 2.01 5.50 2.16 held", "O 3.22 3.77 2.29 held", "O 0.80 7.23 2.29 held", "O 0.70 4.58 3.62 held", "O 2.62 1.83 4.56 held", "Sn 0.70 4.58 5.63 held", "Sn 1.31 0.92 5.90 held", "O 1.25 6.58 5.74 held", "O 2.76 4.42 5.75 held", "O 2.62 1.83 7.17 held", "O 0.73 4.54 7.77", "Sn 2.65 1.79 9.26", "Sn 2.02 5.47 9.11", "O 3.20 3.79 9.25", "O 0.84 7.16 9.11", "O 0.66 4.63 10.46", "O -1.09 7.13 11.33", "Sn 0.76 4.50 12.54", "Sn 1.34 0.83 12.64", "O 1.33 6.49 12.78", "O 2.82 4.36 12.29", "O 2.54 1.98 13.98", "O 3.32 6.41 1.00 held", "Sn 5.24 3.67 2.57 held", "Sn -0.61 3.67 2.16 held", "O 0.59 1.94 2.29 held", "O -1.82 5.39 2.29 held", "O 3.32 6.41 3.62 held", "O 5.24 3.67 4.56 held", "Sn 3.32 6.42 5.63 held", "Sn 3.93 2.75 5.90 held", "O -1.37 4.74 5.74 held", "O 0.14 2.59 5.75 held", "O 5.24 3.67 7.17 held", "O 3.35 6.37 7.78", "Sn 5.27 3.63 9.24", "Sn -0.60 3.64 9.10", "O 0.59 1.96 9.25", "O -1.77 5.33 9.11", "O 3.29 6.47 10.44", "O 1.53 8.98 11.27", "Sn 3.38 6.32 12.51", "Sn 4.00 2.70 12.62", "O -1.32 4.64 12.81", "O 0.19 2.52 12.34", "O 5.21 3.70 13.95", "O 0.96 4.08 14.54", "C 1.07 5.11 15.54", "C -0.19 5.56 16.28", "C 0.24 6.72 17.18", "C -0.87 7.28 18.08", "C -0.27 8.01 19.28", "C -1.28 8.74 20.16", "C -0.63 9.42 21.37", "C -1.62 10.18 22.25", "H 1.80 4.75 16.28", "H 1.49 6.02 15.07", "H -0.60 4.77 16.92", "H -0.98 5.87 15.58", "H 0.66 7.54 16.57", "H 1.06 6.36 17.83", "H -1.51 7.96 17.49", "H -1.52 6.46 18.43", "H 0.28 7.27 19.90", "H 0.49 8.73 18.93", "H -1.82 9.50 19.56", "H -2.06 8.03 20.51", "H -0.11 8.65 21.97", "H 0.16 10.10 21.01", "H -2.16 10.95 21.66", "H -2.38 9.50 22.67", "H -1.11 10.68 23.08", "O -1.56 1.90 14.58", "C -1.28 2.59 15.82", "C -0.91 1.64 16.95", "C -0.51 2.40 18.22", "C -1.62 3.16 18.95", "C -1.07 3.95 20.14", "C -2.12 4.71 20.95", "C -1.52 5.45 22.15", "C -2.56 6.20 22.99", "H -0.43 3.25 15.62", "H -2.16 3.20 16.06", "H -0.06 1.01 16.62", "H -1.74 0.94 17.16", "H 0.30 3.10 17.97", "H -0.06 1.68 18.93", "H -2.13 3.86 18.26", "H -2.40 2.46 19.29", "H -0.54 3.25 20.82", "H -0.30 4.66 19.78", "H -2.64 5.43 20.29", "H -2.90 4.01 21.31", "H -0.99 4.73 22.78", "H -0.76 6.16 21.78", "H -3.10 6.94 22.39", "H -3.30 5.51 23.41", "H -2.08 6.73 23.83", "H 2.00 2.76 14.36", "H 4.38 4.76 14.41"]}, "run_times": ["rev-vdW-DF2 relaxation of a molecule in VASP, with the learned potential PET-MAD-S choosing the steps, 2 runs (27 atoms): 233 to 370 s each on 32 vCPUs (AMD EPYC).", "single points of a molecule in VASP, in rev-vdW-DF2, optB88-vdW, BEEF-vdW (27 atoms): 374 s on 32 vCPUs (AMD EPYC).", "single points of a molecule in VASP, in r²SCAN+rVV10 (27 atoms): 314 s on 32 vCPUs (Intel Xeon).", "search over packings with the learned potential PET-MAD-S and D3, 12 runs (66 to 126 atoms): 513 to 1,640 s each on 32 vCPUs (AMD EPYC, Intel Xeon).", "rev-vdW-DF2 relaxation in VASP, with the learned potential PET-MAD-S choosing the steps, 12 runs (72 to 126 atoms): 496 to 4,507 s each on 32 vCPUs (AMD EPYC, Intel Xeon).", "rev-vdW-DF2 relaxation in VASP, with the learned potential PET-MAD-S choosing the steps, 4 runs (48 atoms): 431 to 831 s each on 16 vCPUs (AMD EPYC, Intel Xeon).", "single points in VASP, in rev-vdW-DF2, optB88-vdW, BEEF-vdW, 4 runs (72 to 126 atoms): 668 to 1,926 s each on 32 vCPUs (AMD EPYC, Intel Xeon).", "single points in VASP, in r²SCAN+rVV10, 6 runs (48 to 126 atoms): 1,171 to 2,777 s each on 32 vCPUs (AMD EPYC).", "single points in VASP, in rev-vdW-DF2, with spin, 3 runs (75 to 126 atoms): 786 to 1,103 s each on 32 vCPUs (AMD EPYC).", "single points in VASP, in rev-vdW-DF2, optB88-vdW, BEEF-vdW, 2 runs (48 atoms): 855 to 1,144 s each on 16 vCPUs (AMD EPYC, Intel Xeon).", "search over packings with the learned potential PET-MAD-S and D3, 6 runs (57 to 75 atoms): 316 to 541 s each on 16 vCPUs (AMD EPYC, Intel Xeon)."]}